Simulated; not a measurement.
{"property": "nucleation of a metal on a surface: a small cluster, flat against heaped", "metal": "Mo", "atoms": 5, "substrate": "TiN(111), with a full layer of O in the places of the next N", "series": ["Mo clusters on TiN(111), with a full layer of O in the places of the next N, by the number of atoms", "Clusters of 5 atoms on TiN(111), with a full layer of O in the places of the next N, by the metal", "Clusters of 5 Mo atoms, by the substrate"], "slab": "The slab was cut from the bulk crystal, with 7 atomic layers, of which 4 are Ti. The lowest 3 are held at the bulk's places. A held layer of O covers its back. Its cell has 108 atoms. The full, ordered layer is an idealised ending.", "method": "Plane-wave PAW DFT, with a dipole correction, a 3×3 k-mesh and 0.15 eV of Gaussian smearing, from which the energies are extrapolated to none. r²SCAN+rVV10 (cutoff 570 eV) chose the structures. RPBE (510 eV) and PBEsol (510 eV) relaxed those again wherever they give a value, with no wider search. All are on r²SCAN+rVV10's lattice. In the DFT code each final energy had a search for lower electronic states with collinear spins, which doesn't try every magnetic order. There is no spin–orbit, zero-point or thermal term, and no vibrations were calculated. The free atom is in each method's lowest state, which needn't be the real atom's.", "search": "The learned potentials PET-MAD-S v1.6.0 and PET-OMat-S v1.0.0 (with D3) and a third one relaxed 470 random, grown and altered starts, and any that split or came within 4.3 Å of its periodic image was dropped. r²SCAN+rVV10 at 450 eV on a 2×2 k-mesh shifted off Γ began to relax 21 of their low structures, and went on with 6, of which 2 had the full settings. A potential also chose some of the relaxations' steps, but every structure here ends on DFT's own forces (at most 0.06 eV/Å, or 0.08 in the other relaxed methods).", "definitions": "A cluster is heaped if an atom sits on top of others, or stands over 1.2 Å above one and clearly further from the slab, so an upright one counts. Any other is called flat, and can be tilted, puckered or even three-dimensional. Either may be a saddle. One under which a bond of the slab has parted counts apart, as reacted. Reactions, alloying and defects weren't searched for. But for their difference, the energies are of the lower of flat and heaped, and a positive binding is a gain.", "known_errors": "This method missed our own marks against measurements. In r²SCAN+rVV10, dimers' binding on metals had a median error of 47% (0.09 eV; always guessing the measured median gives 34%), too strong in 6 of 14, with the right sign in 10 of 11 changes over 0.1 eV. Lone atoms' binding, nearly all on metals, had a median error of 26% (0.53 eV; always guessing the measured median gives 15%), too strong in 21 of 26, with the right sign in 48 of 62 changes over 0.1 eV. Whether the flat cluster of six is the lower gave the observed wetting in 50 of 59 pairs, and wrongly said 'wets' in 9 and 'does not wet' in 0, while guessing that metals alone are wetted gets 50. No nitride, silica or passivated face was among these. A search of twice the effort from another seed, on 25 random pairs of this sort, ended over 0.1 eV lower for 8 of 129 structures and as much higher for 1 (by at most 1.2 eV, or 11% of that one's binding against free atoms). It found 6 forms that the first hadn't, and missed 3. With a denser mesh (and a metal one layer thicker) or a wider sheet, the binding per atom of 12 clusters of four against free atoms moved by at most 0.09 eV (2%). Heaped less flat moved by at most 0.11 eV (10% of its mean size), but for one case whose new search missed the lowest heap, by 2.0 eV.", "doubts": ["Some of these results are doubtful; see the notes after them."], "energies_eV": {"heaped less flat, for the whole cluster (positive if flat is lower)": {"r²SCAN+rVV10": -0.7, "RPBE": -0.91, "PBEsol": -0.87}, "binding per atom, against lone adatoms": {"r²SCAN+rVV10": 0.81, "RPBE": 0.85, "PBEsol": 0.57}, "binding of the last atom, against a lone adatom": {"r²SCAN+rVV10": 1.34, "RPBE": 1.49, "PBEsol": 0.95}, "energy per atom over the bulk metal": {"r²SCAN+rVV10": 2.53, "RPBE": 2.29, "PBEsol": 2.56}, "binding per atom, against free atoms": {"r²SCAN+rVV10": 3.46, "RPBE": 3.36, "PBEsol": 4.56}, "binding against two clusters, of 3 and 2 atoms": {"r²SCAN+rVV10": 2.53, "RPBE": 2.43, "PBEsol": 2.78}}, "agreement_on_the_sign": {"heaped less flat, for the whole cluster (positive if flat is lower)": "all 3 methods agree", "binding per atom, against lone adatoms": "all 3 methods agree"}, "structures_in_r²SCAN+rVV10": {"surface_cell_ang": [[10.35, 0.0], [-5.17, 8.96]], "flat": {"shape": "planar", "raised_atoms": 0, "distances_between_neighbours_ang": [2.09, 2.1, 2.42, 2.43, 2.66, 2.68, 3.02], "each_atom's_nearest_in_the_slab_ang": ["O 2.07", "O 2.07", "O 1.98", "O 2.05", "O 2.05"], "heights_over_the_clean_slab's_highest_atom_but_H_ang": [2.11, 2.11, 2.0, 2.13, 2.13], "largest_move_of_a_slab_atom_but_H_ang": 0.14, "bader_charge_e": 2.25, "atoms'_Hirshfeld_moments_muB": [-0.9, 0.0, 0.4, 0.5, 0.8], "moment_of_the_cell_muB": 0.9, "work_function_eV": 4.15, "binding_within_the_cluster_lifted_off_and_frozen_eV": 9.11, "binding_of_that_frozen_cluster_to_the_slab_eV": 7.46, "distance_to_its_periodic_image_ang": 5.9, "atoms_from_its_middle_ang": ["Mo -1.08 1.50 0.01", "Mo -1.07 -1.52 0.02", "Mo 0.82 0.00 -0.10", "Mo 0.66 2.67 0.04", "Mo 0.68 -2.65 0.03"], "nearest_slab_atoms_ang": ["O 1.00 0.00 -2.07", "O 0.94 3.00 -1.96", "O 0.94 -3.03 -1.96", "O -1.63 -1.53 -1.97", "O -1.64 1.52 -1.98"]}, "heaped": {"shape": "three-dimensional", "raised_atoms": 1, "distances_between_neighbours_ang": [2.26, 2.3, 2.3, 2.41, 2.41, 2.46, 2.46, 2.84, 2.85], "each_atom's_nearest_in_the_slab_ang": ["O 2.31", "O 3.95", "O 2.03", "O 2.31", "O 2.20, O 2.23, O 2.23"], "heights_over_the_clean_slab's_highest_atom_but_H_ang": [2.33, 3.74, 2.06, 2.33, 1.53], "largest_move_of_a_slab_atom_but_H_ang": 0.18, "bader_charge_e": 2.2, "atoms'_Hirshfeld_moments_muB": [1.0, 0.0, -0.9, 1.0, 0.0], "moment_of_the_cell_muB": 1.0, "work_function_eV": 3.77, "binding_within_the_cluster_lifted_off_and_frozen_eV": 10.79, "binding_of_that_frozen_cluster_to_the_slab_eV": 6.49, "distance_to_its_periodic_image_ang": 7.4, "atoms_from_its_middle_ang": ["Mo 0.17 1.80 -0.07", "Mo -0.72 0.00 1.34", "Mo 1.58 0.00 -0.34", "Mo 0.17 -1.80 -0.07", "Mo -1.21 0.00 -0.87"], "nearest_slab_atoms_ang": ["O 2.20 0.00 -2.27", "O -2.92 0.00 -2.24", "O -0.46 1.56 -2.28", "O -0.46 -1.56 -2.28", "Ti 0.44 0.00 -3.45", "Ti -2.19 1.54 -3.41", "Ti -2.19 -1.54 -3.41", "O 2.12 2.97 -2.33", "O 2.13 -2.97 -2.33"]}}, "lone_adatom": {"binding_against_the_free_atom_eV": {"r²SCAN+rVV10": 2.65, "RPBE": 2.51, "PBEsol": 3.99}, "in_r²SCAN+rVV10": {"each_atom's_nearest_in_the_slab_ang": ["O 1.98, O 1.98, O 1.98"], "heights_over_the_clean_slab's_highest_atom_but_H_ang": [0.93], "largest_move_of_a_slab_atom_but_H_ang": 0.23, "bader_charge_e": 1.15, "atoms'_Hirshfeld_moments_muB": [0.0], "moment_of_the_cell_muB": 0.0, "work_function_eV": 4.38}}, "free_atom's_unpaired_electrons": {"r²SCAN+rVV10": 6.0, "RPBE": 6.0, "PBEsol": 6.0}, "bulk_metal_cohesive_energy_eV": {"r²SCAN+rVV10": 5.99, "RPBE": 5.65, "PBEsol": 7.12}, "clean_slab_in_r²SCAN+rVV10": {"work_function_eV": 5.64}, "other_runs": "Those of the lone adatom, the clean slab and the other references are in this pair's record of two atoms, and each smaller cluster's in its own.", "notes_on_the_results": {"doubts": ["The program questioned the state or energy of the flat cluster in r²SCAN+rVV10 (reoriented_spins)."]}, "run_times": ["relaxations with a learned potential, and not DFT, 5 runs (113 atoms): 1 to 23 s each on one shared H100.", "search for a cluster's structures on the learned potential PET-MAD-S v1.6.0 (113 atoms): 874 s on 8 vCPUs (AMD EPYC).", "search for a cluster's structures on the learned potential PET-OMat-S v1.0.0 (113 atoms): 683 s on 8 vCPUs (AMD EPYC).", "r²SCAN+rVV10 points of a first look at a cluster, in the DFT code, 12 runs (113 atoms): 148 to 471 s each on 16 vCPUs (AMD EPYC, Intel Xeon).", "r²SCAN+rVV10 points of a first look at a cluster (first steps chosen on PET-OMat-S v1.0.0, corrected to them), in the DFT code, 3 runs (113 atoms): 208 to 239 s each on 16 vCPUs (AMD EPYC, Intel Xeon).", "r²SCAN+rVV10 points of a first look at a cluster (first steps chosen on PET-MAD-S v1.6.0, corrected to them), in the DFT code, 6 runs (113 atoms): 240 to 578 s each on 16 vCPUs (AMD EPYC, Intel Xeon).", "r²SCAN+rVV10 points that relax a cluster (first steps chosen on PET-MAD-S v1.6.0, corrected to them), in the DFT code, 2 runs (113 atoms): 200 to 471 s each on 16 vCPUs (AMD EPYC).", "r²SCAN+rVV10 points that relax a cluster, with the search for lower states (first steps chosen on PET-MAD-S v1.6.0, corrected to them), in the DFT code (113 atoms): 1,349 s on 32 vCPUs (AMD EPYC).", "r²SCAN+rVV10 points that relax a cluster, with the search for lower states, in the DFT code (113 atoms): 823 s on 32 vCPUs (AMD EPYC).", "RPBE points that relax a cluster, with the search for lower states (first steps chosen on PET-MAD-S v1.6.0, corrected to them), in the DFT code (113 atoms): 1,125 s on 32 vCPUs (AMD EPYC).", "PBEsol points that relax a cluster, with the search for lower states (first steps chosen on PET-MAD-S v1.6.0, corrected to them), in the DFT code (113 atoms): 1,553 s on 32 vCPUs (AMD EPYC).", "r²SCAN+rVV10 single points of a cluster lifted off its slab, with the search for lower states, in the DFT code, 2 runs (5 atoms): 316 to 484 s each on 8 vCPUs (AMD EPYC).", "RPBE points that relax a cluster, with the search for lower states, in the DFT code (113 atoms): 1,577 s on 32 vCPUs (Intel Xeon).", "PBEsol points that relax a cluster, with the search for lower states, in the DFT code (113 atoms): 1,076 s on 32 vCPUs (AMD EPYC)."]}